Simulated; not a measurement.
{"property": "segregation of a dopant, solute or vacancy to a planar fault", "host": "AlP", "host_structure": "zinc-blende", "fault": "intrinsic stacking fault on (1 1 1)", "guest": "interstitial Cu, at a charge of +1", "series": ["Interstitials at the intrinsic stacking fault on (1 1 1) in zinc-blende AlP"], "definition": "A segregation energy is that of the cell with the guest at a site, less that with it at the reference, 11.5 Å from the fault's middle. A negative one means that the fault binds the guest. The cell has a uniform background of opposite charge, and no free carriers. The record is for this charge alone, which needn't be the stable one. The fault is polar: in r²SCAN an electron's potential energy steps by +0.069 eV across it, as the height rises towards the cation face. So a positive guest lies 0.069 eV higher anywhere below the fault, until free carriers screen the step. Its energies are shifted to count from the crystal on the other side, with the repeated cell's own field taken out. Every method takes r²SCAN's step, so they agree more than they otherwise would. ", "method": "r²SCAN in VASP 6.6.1, with plane waves and PAW, in a fixed periodic cell of 192 sites, in which the faults lie 25 Å apart and the guest 13.4 Å from its images. The learned potential PET-MAD, which knows no charge, relaxed 31 starts, in the empty spheres and bonds near the fault and far from it. r²SCAN relaxed every atom from 20 starts, among them the potential's lowest forms, shaken and without symmetry. It took the PAW files P, Al and Cu, and our own optimiser moved the atoms. Any Bader charges are critic2's, on VASP's grid, and any moments are within the PAW spheres. The plane waves had a cutoff of 370 eV, with Gaussian smearing of 0.01 eV, and energies are taken to zero width. The k-mesh was 2×2×1, shifted off Γ. Each final structure was run with and without spin, unless it had closed shells and a gap of over 0.4 eV, and the lower state kept. HSE06 and PBEsol repeated the main sites as single points on r²SCAN's structures, at 370 and 370 eV. The structures were scaled by 1.000 for PBEsol, which brings the pure host to that functional's own volume. HSE06 began from r²SCAN's spin, at the one k-point (¼, ¼, ¼) and with a coarser grid for the orbitals, and its energies add r²SCAN's change from those to its own mesh and grid. There is no spin–orbit coupling, and no vibration or temperature. Neighbours are listed out to 2.89 Å, or to 1.22 times the nearest one's distance if that is more. The clean fault's and the perfect crystal's values are from smaller cells, with their own meshes and cutoffs. VASP's warning BRMIX is harmless where it comes from starting a charged cell with neutral atoms' densities.", "known_errors": "No segregation energy has been checked against a measurement. Wider or longer cells moved ten guests' energies by 0.003 eV (3%) on average, and at most by 0.019. A search with about three times the starts, and harder shakes, changed one of 32 cases drawn at random by over 0.01 eV: an interstitial H, by 0.08. None of those guests had a lone pair. Any checks and tests that are quoted were made in another program, our DFT code, on like cells. On 33 cases in semiconductors, the two programs' segregation energies differed on average by 0.005 eV (2%) in r²SCAN and 0.004 (2%) in HSE06, and at most by 0.04 of 1.5 eV.", "segregation_energy_on_the_lowest_site_found_in_the_fault's_own_layers_eV": {"r2SCAN": 0.218, "HSE06": 0.262, "PBEsol": 0.254}, "agreement": "The methods agree on the sign. They span 0.044, or 18% of their mean size.", "lowest_site_near_the_fault": {"height_ang": 5.15, "segregation_energy_eV": {"r2SCAN": -0.002, "HSE06": -0.003, "PBEsol": -0.002}}, "sites": [{"height_ang": -0.46, "segregation_energy_eV": {"r2SCAN": 0.234}, "r2SCAN": {"neighbours_ang": "3 P at 2.272, 3 Al at 2.517", "bader_charge_e": 0.0, "gap_on_a_mesh_that_misses_the_band_edges_eV": 2.12}}, {"height_ang": -1.53, "segregation_energy_eV": {"r2SCAN": 0.393}, "r2SCAN": {"neighbours_ang": "1 P at 2.211, 1 Al at 2.289, 1 P at 2.454, 1 P at 2.459, 1 P at 2.478, 1 Al at 2.609, 1 Al at 2.614, 1 Al at 2.632", "bader_charge_e": 0.0, "gap_on_a_mesh_that_misses_the_band_edges_eV": 2.23}}, {"height_ang": -1.56, "segregation_energy_eV": {"r2SCAN": 0.417}, "r2SCAN": {"neighbours_ang": "1 P at 2.251, 2 P at 2.295, 1 Al at 2.379, 2 Al at 2.452", "bader_charge_e": -0.1, "gap_on_a_mesh_that_misses_the_band_edges_eV": 2.11}}, {"height_ang": 1.6, "segregation_energy_eV": {"r2SCAN": 0.397}, "r2SCAN": {"neighbours_ang": "1 P at 2.248, 2 P at 2.296, 1 Al at 2.375, 2 Al at 2.450", "bader_charge_e": -0.1, "gap_on_a_mesh_that_misses_the_band_edges_eV": 2.24}}, {"height_ang": 2.7, "segregation_energy_eV": {"r2SCAN": 0.218, "HSE06": 0.262, "PBEsol": 0.254}, "r2SCAN": {"neighbours_ang": "3 P at 2.272, 3 Al at 2.519", "bader_charge_e": 0.0, "gap_on_a_mesh_that_misses_the_band_edges_eV": 2.19}}, {"height_ang": -4.36, "segregation_energy_eV": {"r2SCAN": 0.058}, "r2SCAN": {"neighbours_ang": "3 P at 2.385, 1 P at 2.388, 2 Al at 2.796, 3 Al at 2.800, 1 Al at 2.805", "bader_charge_e": 0.2, "gap_on_a_mesh_that_misses_the_band_edges_eV": 2.17}}, {"height_ang": 5.15, "segregation_energy_eV": {"r2SCAN": -0.002, "HSE06": -0.003, "PBEsol": -0.002}, "r2SCAN": {"neighbours_ang": "3 P at 2.383, 1 P at 2.392, 3 Al at 2.794, 3 Al at 2.802", "bader_charge_e": 0.2, "gap_on_a_mesh_that_misses_the_band_edges_eV": 2.2}}, {"height_ang": -10.67, "segregation_energy_eV": {"r2SCAN": 0.07}, "r2SCAN": {"neighbours_ang": "4 P at 2.386, 6 Al at 2.797", "bader_charge_e": 0.2, "gap_on_a_mesh_that_misses_the_band_edges_eV": 2.09}}, {"height_ang": -11.43, "segregation_energy_eV": {"r2SCAN": 0.714}, "r2SCAN": {"neighbours_ang": "2 Al at 2.477, 1 Al at 2.486, 1 Al at 2.575, 1 P at 2.638, 1 P at 2.644, 1 P at 2.649, 1 P at 2.780, 1 P at 2.786, 1 P at 2.797", "bader_charge_e": 0.2, "gap_on_a_mesh_that_misses_the_band_edges_eV": 1.72}}, {"height_ang": 11.46, "role": "the reference", "stands_at_eV": 0.0, "r2SCAN": {"neighbours_ang": "4 P at 2.386, 6 Al at 2.798", "bader_charge_e": 0.2, "gap_on_a_mesh_that_misses_the_band_edges_eV": 2.09}}], "clean_fault_r2SCAN": {"energy_mJ_per_m2": 22.9, "expansion_along_the_normal_ang": 0.022, "volume_for_each_site_ang3": 20.5}, "perfect_crystal_r2SCAN": {"space_group": "F-43m (216)", "unstrained_cell_to_which_the_indices_refer": {"a_ang": 5.472, "b_ang": 5.472, "c_ang": 5.472, "alpha": 90.0, "beta": 90.0, "gamma": 90.0}, "bulk_modulus_at_fixed_shape_and_sites_GPa": 91, "unstrained_gap_on_its_own_denser_mesh_eV": 1.92}, "structures_r2SCAN": {"about": "The atoms are those nearest the guest, in Å from it, with z along the fault's normal.", "cell_ang": [[11.608, -6.702, 0.0], [0.0, 13.404, 0.0], [0.0, 0.0, 25.297]], "at_a_height_of_2.7_ang": ["Cu 0.000 0.000 0.000", "P -0.001 2.270 0.060", "P -1.967 -1.137 0.060", "P 1.965 -1.137 0.060", "Al 2.035 1.174 0.909", "Al -2.035 1.174 0.908", "Al 0.000 -2.351 0.908", "Al -0.002 2.250 -2.346", "Al 1.950 -1.129 -2.347", "Al -1.954 -1.129 -2.347", "P 1.934 1.115 -3.102", "P -1.938 1.115 -3.102", "P -0.002 -2.238 -3.102", "P -1.945 1.121 3.252", "P 1.944 1.121 3.252", "P 0.000 -2.247 3.252", "Al 0.000 -0.002 4.022"], "at_the_reference": ["Cu 0.000 0.000 0.000", "P -1.948 -1.126 0.793", "P 1.947 -1.125 0.794", "P -0.001 2.249 0.794", "P -0.001 0.000 -2.387", "Al 1.976 1.141 1.618", "Al 0.000 -2.284 1.617", "Al 1.977 -1.141 -1.618", "Al -1.978 1.140 1.617", "Al -0.001 2.283 -1.617", "Al -1.979 -1.141 -1.618"]}, "run_times": ["r²SCAN relaxation of the perfect crystal, in VASP (2 atoms): 87 s on 16 vCPUs (Intel Xeon).", "r²SCAN relaxation of a fault, with single points of it and of the perfect crystal, in VASP, 2 runs (16 to 28 atoms): 332 to 987 s each on 32 vCPUs (AMD EPYC, Intel Xeon).", "a search of a guest's sites and forms on the learned potential PET-MAD (192 atoms): 202 s on 16 vCPUs (AMD EPYC).", "r²SCAN runs of the wide cell without a guest, in VASP, 2 runs (192 atoms): 660 to 2,170 s each on 32 vCPUs (AMD EPYC).", "r²SCAN relaxation and single point of a guest at one site, in VASP, 20 runs (193 atoms): 1,854 to 10,928 s each on 32 vCPUs (AMD EPYC, Intel Xeon).", "HSE06 single points on r²SCAN's structures, in VASP, 3 runs (193 atoms): 1,472 to 2,118 s each on 32 vCPUs (AMD EPYC, Intel Xeon).", "PBEsol search for the perfect crystal's volume, in VASP (2 atoms): 7 s on 16 vCPUs (Intel Xeon).", "PBEsol single points on r²SCAN's structures, in VASP, 3 runs (193 atoms): 222 to 291 s each on 32 vCPUs (AMD EPYC, Intel Xeon)."]}